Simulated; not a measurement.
{"formula": "LiAsSeS", "space_group": "Pm", "property": "band gap", "method": {"name": "HSE06, without phonons or spin–orbit coupling, but for the values that name the coupling", "program": "dft", "known_error": "In our tests on 27 semiconductors to which it gave under 1 eV, HSE06 missed the measured gap by 0.2 eV on average."}, "notes": ["HSE06's band edges were sought on its k-mesh, at points where the ground state's bands lie at or near their edges, and where its own levels pointed to a narrower gap. So a place that symmetry doesn't fix is usually taken from those bands, and is only rough.", "The change that spin–orbit coupling makes to the gap is from HSE06 made self-consistent with it.", "In our tests on 16 gaps under 4 eV, HSE06 with the coupling was 0.2 eV narrower than measured on average, and it can be 1 eV narrower in an ionic crystal.", "Coordinates of k are in the reciprocal axes of the conventional cell."], "values": {"band_gap_eV": 0.53, "gap_type": "indirect, but nearly direct", "valence_top_at": "zone-boundary point k = (0.5, 0, 0)", "conduction_bottom_at": "near k = (0.5, 0.04, −0.51)", "least_direct_gap_eV": 0.55, "least_direct_gap_at": "near k = (0.5, 0.04, −0.51)", "band_gap_with_spin_orbit_eV": 0.4, "gap_type_with_spin_orbit": "direct", "valence_top_with_spin_orbit_at": "near k = (0.5, 0.03, −0.5)", "least_direct_gap_with_spin_orbit_eV": 0.4}, "structure": {"cell": {"a": 3.928, "b": 3.754, "c": 5.674, "beta": 94.22}, "sites": [["Li", "1a", 0, 0, 0], ["As", "1b", 0.4554, 0.5, 0.5791], ["Se", "1a", 0.0362, 0, 0.4866], ["S", "1b", 0.5116, 0.5, 0.9644]], "relaxed_in": "r²SCAN", "starting_structure": "a guess, made by putting other elements into another crystal's structure, and relaxing or resizing it with learned potentials"}, "ground_state": {"method": "r²SCAN", "program": "dft", "energy_above_hull_meV_per_atom": 0, "band_gap_eV": 0.4, "magnetic_order": "none"}, "run_times": {"this_property": ["HSE06 single point with band energies (4 atoms, 168 k-points, bands at 7 k-points): 14 s on 16 vCPUs (Intel Xeon).", "r²SCAN+SOC single point with band energies (4 atoms, 150 k-points, with a search for the band edges over many further k-points): 5 s on 16 vCPUs (AMD EPYC).", "HSE06+SOC single point with band energies, 5 runs (4 atoms, 168 k-points): from 42 s (bands at 3 k-points) to 2.2 min (bands at 16 k-points) on 16 vCPUs, summing to 6.0 min.", "Together these used 1.7 vCPU-hours."]}}